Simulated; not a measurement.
{"property": "local vibrational modes of a defect", "host": "θ-Al₂O₃", "formula": "Al2O3", "defect": "Hf on a site of Al paired with Si on a site of Al", "symbol": "Hf_Al–Si_Al", "charge": "-1", "space_group_of_the_host": "C2/m", "series": ["Local modes of Si on a site of Al paired with another defect, in θ-Al₂O₃", "Local modes of Hf_Al–Si_Al in θ-Al₂O₃, by charge", "Local modes of Hf_Al–Si_Al(-1) across hosts"], "method": "Every value is calculated by DFT, and not measured, in the plane-wave PAW program VASP 6.6.1, and is in the meta-GGA r²SCAN unless it's under another method's name. The cell has 100 sites, on the lattice of r²SCAN in our DFT code, with one mean-value k-point, a cutoff of 500 eV and the PAW files Al, Hf_sv_GW, O_GW_new and Si. Its charge has a uniform background, and its forces no correction for that. Each run began with a rough one in PBEsol, from neutral atoms, whose mismatch in charge can set off a BRMIX warning there. The form and spin that it starts from were the lowest at this charge in HSE06, in a search of many sites, shapes and spins in our DFT code, on an earlier build, in which this charge is stable for some Fermi levels. That leaves out states whose carrier spreads into the host's bands. Such a search misses a lower form in about 4% of cases. r²SCAN relaxed that start, and moved the light atom (Si#1) by ±0.02 Å along three axes. The other force constants began as the perfect supercell's in r²SCAN, with guessed springs for new bonds. Those that a local mode needs were then calculated, by further moves along it, until at least 95% of it lay along calculated moves. That analysis is by our own code. To compare methods, the screened hybrid HSE06 and the GGAs PBEsol and RPBE were each set to relax the defect in that cell, and to move one light atom there along its stiffest axis. All keep that one lattice. Each method's own would change its values. There is no dispersion term, spin–orbit coupling, temperature or zero-point expansion of the lattice.", "lab_check": "For modes of heavier atoms, r²SCAN passed a check against 45 measured lines in semiconductors, with none in an oxide. It found no mode for one. Its harmonic values of the rest were 2.0% off on average and 9% at worst, and its changes between defects in one host were 8% off, with the right sign in 269 of the 270 that were over 3%. HSE06 was about 2% off, and PBEsol and RPBE 3 to 4% too low. Over both H and heavier atoms, 45 isotope shifts were 4.6% off. Most of the measured lines were read in abstracts, reviews and tables, and no mode in a gap of the host's bands was among them.", "known_error": "In 95 defects in oxides, nitrides and other crystals with wide gaps, a cell of about twice this size changed local modes by 0.5% on average and 2.6% at most, but for one that relaxed otherwise. A 2×2×2 k-mesh changed those of about 120 defects by 0.2% on average and 3% at most. Harder PAW files at 950 eV changed 115 defects' modes by 0.5% on average and 7% at most. Moving every atom changed three defects' by at most 0.2%. A mode near a band's edge can count as local in one cell and not in another, and one can be missed if it's weakly localised, above all in a gap, or if it lies mostly on a displaced neighbour. Under 1,000 cm⁻¹ HSE06's values, which come from its forces, are now and then rough. ", "definitions": "A local mode here lies outside the perfect crystal's phonon bands (over 1% above their top, or in a gap and 2.5% clear of them), and has at least 30% of its kinetic energy on the light atoms and their neighbours. The defect's other atoms may have modes of their own, which are given apart, and only where they were calculated and lie over 2% above the bands. The point group is that of the atoms within about 3 Å of the defect, to 0.05 Å. Modes that it makes degenerate are given as one, at their mean, since the cell's shape and its k-points can split them, and can lower the point group too. Wavenumbers are harmonic unless they're called anharmonic, and are for each element's commonest isotope. Whether a mode shows in infrared absorption or Raman scattering isn't calculated. A light atom's force constants and own wavenumbers are with every other atom held, along its three principal axes, and aren't lines of a spectrum. Its quartiles are those of the wavenumbers among which its kinetic energy along that axis is shared once all atoms move. Inside the host's bands these are rough, since they rest mostly on the perfect crystal's force constants, and are no sharp lines. A small v is a vacancy.", "structure_in_r²SCAN": {"shape": "One Hf lies 0.46 Å from a 6-fold site of Al, with 6 O at 2.03 to 2.32 Å and 1 Si at 2.61 Å. One Si lies on a 4-fold site of Al, with 4 O at 1.69 to 2.02 Å. Those two atoms are 2.61 Å apart.", "point_group": "Cs", "atoms_Å": {"Si#1": "0.000 0.000 0.000", "O#2": "-0.191 0.001 1.681", "O#3": "-1.027 -1.341 -0.421", "O#4": "-1.026 1.342 -0.420", "O#5": "0.896 0.001 -1.810", "Hf#6": "2.559 0.000 -0.533"}, "largest_force_left_eV/Å": 0.005}, "electrons_in_r²SCAN": {"net_spin_μB": 1, "moments_in_the_atoms'_spheres_μB": {"Hf#6": 0.32}, "least_gap_within_one_spin_at_the_k_point_eV": 1.9, "energies_of_other_net_spins_above_it_unrelaxed_eV": {"3 μB": 1.94}}, "top_of_the_host's_phonon_bands_in_r²SCAN": "955 cm⁻¹, from the force constants of a perfect cell of 190 sites. Those lack the long-range field of the longest longitudinal optical waves, which may lie higher, or in a gap. Without that field a gap among the optical bands can also close, and a mode in it then isn't listed.", "local_modes": "In r²SCAN none was found about Si#1, whose motion is shared among the host's own modes, or only weakly localised.", "light_atoms_in_r²SCAN": [{"atom": "Si#1", "neighbours_Å": {"O#2": 1.692, "O#3": 1.74, "O#4": 1.74, "O#5": 2.019}, "principal_axes": [{"axis": "-0.99 0.00 -0.16", "force_constant_eV/Å²": 28.1, "own_wavenumber_cm⁻¹": 523, "quartiles_cm⁻¹": [370, 470, 580]}, {"axis": "0.16 -0.01 -0.99", "force_constant_eV/Å²": 25.1, "own_wavenumber_cm⁻¹": 494, "quartiles_cm⁻¹": [220, 390, 620]}, {"axis": "0.00 1.00 -0.01", "force_constant_eV/Å²": 23.7, "own_wavenumber_cm⁻¹": 479, "quartiles_cm⁻¹": [300, 410, 590]}]}], "own_wavenumber_of_Si#1_along_its_stiffest_axis": {"by_method_cm⁻¹": {"r²SCAN": 523, "HSE06": 527, "PBEsol": 505, "RPBE": 513, "r²SCAN with harder PAW files at 950 eV": 523}, "methods'_range_as_%_of_their_mean": 4.4}, "bonds_by_method_Å": {"mean from Si#1 to O#2, O#3 and O#4": {"r²SCAN": 1.724, "HSE06": 1.719, "PBEsol": 1.733, "RPBE": 1.734, "r²SCAN with harder PAW files at 950 eV": 1.727}}, "host_crystal": {"primitive_cell_Å": ["0.0000 2.9100 0.0000", "-1.3533 0.0000 5.4554", "5.9045 -1.4550 -0.0128"], "supercell_matrices": {"100 sites": [[-2, 1, 1], [-3, -1, -1], [0, -2, 0]]}}, "run_times": ["r²SCAN relaxation, force constants and local modes, in VASP, in the small cell (100 atoms): 2,717 s on 16 vCPUs (AMD EPYC).", "HSE06 relaxation and displacements, in VASP, in the small cell (100 atoms): 2,214 s on 32 vCPUs (Intel Xeon).", "PBEsol relaxation and displacements, in VASP, in the small cell (100 atoms): 1,088 s on 16 vCPUs (AMD EPYC).", "RPBE relaxation and displacements, in VASP, in the small cell (100 atoms): 891 s on 16 vCPUs (Intel Xeon).", "r²SCAN relaxation and displacements, in VASP, in the small cell, with harder PAW files at 950 eV (100 atoms): 3,468 s on 16 vCPUs (AMD EPYC).", "r²SCAN single point at another spin, in VASP, in the small cell (100 atoms): 175 s on 16 vCPUs (AMD EPYC)."]}